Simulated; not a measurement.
{"formula": "In3Ga", "space_group": "P4/mmm", "property": "Bader charges", "method": {"name": "r²SCAN, with Bader's analysis of the density", "program": "our DFT code", "known_error": "In our tests on over 100 crystals, our DFT code's and VASP's mean charges of an element differed by 0.01 e in the median, and by about 0.3 e at most, in perchlorates, where our DFT code's match a calculation with all the electrons."}, "notes": ["A Bader charge is not an oxidation state: in a salt it's usually smaller, and in an alloy it also counts how the atoms share the space.", "Our own script averages the atoms' charges, and gives any maximum of the density on a bond between two like atoms of a non-metal or metalloid to those atoms.", "Electrons between the atoms, as in an electride, count as an atom's unless the density has a maximum there."], "caution": "The crystal's structure or ground state is in some doubt; see the notes after the results.", "values": {"mean_charges_e": {"In": 0.04, "Ga": -0.12}, "mean_basin_volumes_Å3": {"In": 25.2, "Ga": 21.4}}, "structure": {"cell": {"a": 3.191, "c": 9.528}, "sites": [["In", "1a", 0, 0, 0], ["In", "2h", 0.5, 0.5, 0.2699], ["Ga", "1b", 0, 0, 0.5]], "relaxed_in": "r²SCAN", "starting_structure": "a guess, made by putting other elements into another crystal's structure, and relaxing or resizing it with learned potentials"}, "ground_state": {"method": "r²SCAN", "program": "our DFT code", "energy_above_hull_meV_per_atom": 72, "magnetic_order": "none"}, "notes_on_the_results": {"notes": ["The remaining notes are on the crystal's structure and ground state.", "Started from a learned potential's guess instead, DFT relaxes the crystal into another form, with space group P4/mmm and 24.19 Å³ per atom, which is 4 meV per atom lower."]}, "run_times": {"this_property": ["Our DFT code, r²SCAN single point with Bader charges (4 atoms, 2,250 k-points): 19 s on 4 vCPUs (AMD EPYC)."]}}